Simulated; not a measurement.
{"series": "Adsorption of F on the hydroxylated (100) faces of Si and Ge", "what_changes": "the share of Ge", "about": "These values are gathered from the members' own records, and the series may have further members that aren't given here. A pair of members is compared in the methods that have both. The methods disagree on it if two put it in opposite orders, each by more than any stated margin, and it's otherwise too close to tell if one is within that margin. Signs are counted likewise. A percentage is null where the mean size is within the margin. Agreement between methods doesn't show that they're right.", "quantities": [{"quantity": "adsorption energy, in eV", "methods_and_checks": ["Plane-wave PAW DFT, with one adsorbate in a periodic slab's cell. A learned potential proposed the poses, r²SCAN+rVV10 relaxed the best, and the other functionals took its lowest structure, which they relaxed again on metals and left as it was elsewhere, so another form may be lower in them. Each value is for the lowest structure found in which the adsorbate stays whole, counted from the clean slab and the free adsorbate, and is negative for binding. A member that reacted in every start, or in effect in its lowest structure, is missing. Reactions weren't searched for and no barrier was calculated, so a member with no remark on a lower product may be only metastable too. Members can also differ in their cell, as each one's coverage shows, and unlike surfaces in their slab's thickness and in how fully they're ended."], "members": [{"member": "Si(100)-(2×1), with one OH and one H on each dimer, and every OH on the same side of the row", "note": "0.8 per nm²; F bonded to the surface's Si at 1.62 Å, with 1 Si–Si bond of the slab opened, reaching below the outermost atoms; counted from a metastable form of the clean slab; its class is unchecked against measurements", "r²SCAN+rVV10": -4.02, "rev-vdW-DF2": -4.08, "RPBE-D3": -3.78, "HSE06-D3": -3.8, "ωB97M-V": -3.91}, {"member": "Si₀.₅Ge₀.₅(100), with OH on each dimer's Si and H on its Ge, on alternate sides of the row", "note": "0.8 per nm²; F bonded to the surface's Si at 1.61 Å, with 1 Ge–Si bond of the slab opened, reaching below the outermost atoms; its class is unchecked against measurements", "r²SCAN+rVV10": -4.28, "rev-vdW-DF2": -4.37, "RPBE-D3": -4.08, "HSE06-D3": -4.04, "ωB97M-V": -4.16}, {"member": "Ge(100)-(2×1), with one OH and one H on each dimer, and every OH on the same side of the row", "note": "0.8 per nm²; F bonded to the surface's Ge at 1.80 Å, hydrogen-bonded, with 1 Ge–Ge bond of the slab opened, reaching below the outermost atoms; its class is unchecked against measurements", "r²SCAN+rVV10": -3.4, "rev-vdW-DF2": -3.59, "RPBE-D3": -3.33, "HSE06-D3": -3.17, "ωB97M-V": -3.3}], "agreement": {"margin": 0.05, "all methods": {"on_each_member's_sign": {"agree": 3, "disagree": 0}, "on_each_pair's_order": {"agree": 3, "disagree": 0}}, "rev-vdW-DF2 against r²SCAN+rVV10": {"on_each_member's_sign": {"agree": 3, "disagree": 0}, "on_each_pair's_order": {"agree": 3, "disagree": 0}, "mean_difference": -0.113, "mean_absolute_difference_as_percent_of_the_mean_size": 2.9, "mean_absolute_difference_in_changes_between_members_as_percent_of_their_mean_size": 14.8}, "RPBE-D3 against r²SCAN+rVV10": {"on_each_member's_sign": {"agree": 3, "disagree": 0}, "on_each_pair's_order": {"agree": 3, "disagree": 0}, "mean_difference": 0.17, "mean_absolute_difference_as_percent_of_the_mean_size": 4.4, "mean_absolute_difference_in_changes_between_members_as_percent_of_their_mean_size": 19.3}, "HSE06-D3 against r²SCAN+rVV10": {"on_each_member's_sign": {"agree": 3, "disagree": 0}, "on_each_pair's_order": {"agree": 3, "disagree": 0}, "mean_difference": 0.23, "mean_absolute_difference_as_percent_of_the_mean_size": 5.9, "mean_absolute_difference_in_changes_between_members_as_percent_of_their_mean_size": 2.3}, "ωB97M-V against r²SCAN+rVV10": {"on_each_member's_sign": {"agree": 3, "disagree": 0}, "on_each_pair's_order": {"agree": 3, "disagree": 0}, "mean_difference": 0.11, "mean_absolute_difference_as_percent_of_the_mean_size": 2.8, "mean_absolute_difference_in_changes_between_members_as_percent_of_their_mean_size": 2.3}}}]}